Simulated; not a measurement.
{"series": "Adsorption of the methylaluminium chlorides on hydroxylated monoclinic HfO₂(-111), with 2.3 terminal OH, 2.3 bridging OH and 2.3 H₂O per nm²", "what_changes": "the number of Cl", "about": "These values are gathered from the members' own records, and the series may have further members that aren't given here. A pair of members is compared in the methods that have both. The methods disagree on it if two put it in opposite orders, each by more than any stated margin, and it's otherwise too close to tell if one is within that margin. Signs are counted likewise. A percentage is null where the mean size is within the margin. Agreement between methods doesn't show that they're right.", "quantities": [{"quantity": "adsorption energy, in eV", "methods_and_checks": ["Plane-wave PAW DFT, with one adsorbate in a periodic slab's cell. A learned potential proposed the poses, r²SCAN+rVV10 relaxed the best, and the other functionals took its lowest structure, which they relaxed again on metals and left as it was elsewhere, so another form may be lower in them. Each value is for the lowest structure found in which the adsorbate stays whole, counted from the clean slab and the free adsorbate, and is negative for binding. A member that reacted in every start, or in effect in its lowest structure, is missing. Reactions weren't searched for and no barrier was calculated, so a member with no remark on a lower product may be only metastable too. Members can also differ in their cell, as each one's coverage shows, and unlike surfaces in their slab's thickness and in how fully they're ended."], "members": [{"member": "AlMe3", "note": "0.8 per nm²; Al bonded to the surface's O at 1.89 Å, with 1 O–H bond of the slab opened; counted from the monomer, though its vapour can be largely dimers; its class is unchecked against measurements", "r²SCAN+rVV10": -1.65, "rev-vdW-DF2": -1.32, "RPBE-D3": -1.28, "HSE06-D3": -1.68, "ωB97M-V": -1.63}, {"member": "AlMe2Cl", "note": "0.8 per nm²; Al bonded to the surface's O at 1.84 Å, with 1 O–H bond of the slab opened; counted from the monomer, though its vapour can be largely dimers; its class is unchecked against measurements", "r²SCAN+rVV10": -2.26, "rev-vdW-DF2": -1.91, "RPBE-D3": -1.79, "HSE06-D3": -2.33, "ωB97M-V": -2.27}, {"member": "AlCl3", "note": "0.8 per nm²; Cl bonded to the surface's Hf at 2.69 Å, hydrogen-bonded, with 1 Hf–O bond of the slab opened, in effect a displacement, in which a water molecule of the slab has moved to another metal atom; counted from the monomer, though its vapour can be largely dimers; its class is unchecked against measurements; its own record has a doubt", "r²SCAN+rVV10": -3.46, "rev-vdW-DF2": -2.94, "RPBE-D3": -2.59, "HSE06-D3": -3.66, "ωB97M-V": -3.45}], "agreement": {"margin": 0.05, "all methods": {"on_each_member's_sign": {"agree": 3, "disagree": 0}, "on_each_pair's_order": {"agree": 3, "disagree": 0}}, "rev-vdW-DF2 against r²SCAN+rVV10": {"on_each_member's_sign": {"agree": 3, "disagree": 0}, "on_each_pair's_order": {"agree": 3, "disagree": 0}, "mean_difference": 0.4, "mean_absolute_difference_as_percent_of_the_mean_size": 16.3, "mean_absolute_difference_in_changes_between_members_as_percent_of_their_mean_size": 10.5}, "RPBE-D3 against r²SCAN+rVV10": {"on_each_member's_sign": {"agree": 3, "disagree": 0}, "on_each_pair's_order": {"agree": 3, "disagree": 0}, "mean_difference": 0.57, "mean_absolute_difference_as_percent_of_the_mean_size": 23.2, "mean_absolute_difference_in_changes_between_members_as_percent_of_their_mean_size": 27.6}, "HSE06-D3 against r²SCAN+rVV10": {"on_each_member's_sign": {"agree": 3, "disagree": 0}, "on_each_pair's_order": {"agree": 3, "disagree": 0}, "mean_difference": -0.1, "mean_absolute_difference_as_percent_of_the_mean_size": 4.1, "mean_absolute_difference_in_changes_between_members_as_percent_of_their_mean_size": 9.4}, "ωB97M-V against r²SCAN+rVV10": {"on_each_member's_sign": {"agree": 3, "disagree": 0}, "on_each_pair's_order": {"agree": 3, "disagree": 0}, "mean_difference": 0.00667, "mean_absolute_difference_as_percent_of_the_mean_size": 0.5, "mean_absolute_difference_in_changes_between_members_as_percent_of_their_mean_size": 1.7}}}]}